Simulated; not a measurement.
{"material": "C2/c CaAl₄O₇(100) on P4₂/mnm TiO₂(101)", "family": "junctions of semiconductors and insulators", "design": {"substrate": "TiO2", "film": "CaAl4O7", "fit": 1}, "method": "One abrupt interface between two stoichiometric slabs in vacuum, at 0 K, with the film strained to the substrate. Indices are on the axes of each space group's standard setting. Each crystal was relaxed beforehand in r²SCAN+rVV10 in VASP. The learned potential PET-MAD ranked its faces and endings, and with D3 chose the arrangement, and but for magnetic metals and some other magnets set the film's thinning and inner displacements and each slab's far face, which DFT holds as they are. r²SCAN+rVV10 in our DFT code (PAW, 480 eV, dipole correction) relaxed up to 6 Å on each side of the interface, and the same atoms of each slab alone, for up to three pairs of endings. The values are those of the pair with the highest work of separation less the cost of its two cuts, which is the potential's less what the bare slabs gain in DFT. Band edges are those of the unstrained bulk crystals in HSE06, plus any spin–orbit shift from r²SCAN in VASP, lined up by the atoms' potentials in each slab's middle, and followed to the interface along any field there.", "check_against_measurements": {"summary": "The valence offsets were compared with published measurements on 103 pairs, whatever face was measured, and the conduction offsets on 40, many of them derived from measured gaps. They were 0.91 and 0.93 eV off (root mean square). Half of the valence offsets were within 0.38 eV, but 19 missed by over 1 eV, and the worst by 3.9 eV. Sorted afterwards, those with a face that is said to be made neutral by a partly filled plane, or with a warning of a field, did no better than predicting no change, and those with a gap of over 6 eV were about 1.2 eV off. The work and the dipole are unchecked. About a fifth of the library was added after this comparison: most of its magnets, ordered alloys and semimetals, every crystal of over 24 atoms, and those with Pr, Nd or a noble gas.", "properties": {"valence offset": {"bar": "missed, with a mean error in a change of 0.92 eV, against a bar of 0.35 and 1.76 for predicting no change", "least_change_taken_as_resolved": "0.95 eV"}, "conduction offset": {"bar": "missed, with a mean error in a change of 0.70 eV, against a bar of 0.35 and 1.42 for predicting no change", "least_change_taken_as_resolved": "0.95 eV"}}}, "warnings": ["Nothing tests how far the two crystals would react in time, or whether this interface could be grown. Other faces, endings or oxygen contents can give very different values."], "caution": "Some of these results are doubtful; see the notes after them.", "substrate": {"formula": "TiO2", "space_group": "P4_2/mnm", "lattice_lengths_A": [4.587, 4.587, 2.957], "face": "(101)", "cells_in_the_ending": 1, "outer_planes_before_relaxing": "O₂, Ti₂ at 0.8 Å, O₂ at 1.5 Å, O₂ at 2.5 Å", "on_the_relaxed_bare_face": "each element's outermost atom lies at a depth of 0.0 Å for O and 0.8 Å for Ti", "hse06_gap_eV": 3.37, "r2scan_rvv10_gap_without_spin_orbit_coupling_eV": 2.21, "spin_orbit_coupling_included": false, "bare_ionisation_energy_eV": 7.54, "bare_electron_affinity_eV": 4.16}, "film": {"formula": "CaAl4O7", "space_group": "C2/c", "lattice_lengths_A": [12.825, 8.862, 5.441], "face": "(100)", "cells_in_the_ending": 1, "outer_planes_before_relaxing": "CaO, Al₂O₄ at 1.4 Å, Al₂ at 2.0 Å, O₂ at 2.4 Å (the cut goes through a plane of Ca₂O₂, and leaves it partly filled, with CaO)", "on_the_relaxed_bare_face": "each element's outermost atom lies at a depth of 0.0 Å for O, 0.4 Å for Ca and 1.0 Å for Al", "note": "The lattice lengths are the unstrained crystal's, and the bare levels the strained film's.", "hse06_gap_eV": 5.88, "r2scan_rvv10_gap_without_spin_orbit_coupling_eV": 4.73, "spin_orbit_coupling_included": false, "bare_ionisation_energy_eV": 7.26, "bare_electron_affinity_eV": 1.38}, "fit": "1 cell of CaAl₄O₇(100) on 2 of TiO₂(101), with [001] along [10-1], in 50.1 Å² and 168 atoms; the film is strained by +3.5% and +0.3% in the plane and −1.4% along its normal", "values": {"valence_offset_eV": -0.51, "conduction_offset_eV": 1.99, "work_of_separation_J_per_m2": 1.34, "shortest_distance_across_A": 1.85, "interface_dipole_eV": -0.79, "alignment": "straddling (type I), with the lower conduction edge in TiO₂ and the higher valence edge in TiO₂"}, "standard_errors": {}, "definitions": {"valence_offset_eV": "The film's valence edge less the substrate's.", "conduction_offset_eV": "The film's conduction edge less the substrate's.", "work_of_separation_J_per_m2": "The energy to part the interface into two relaxed slabs, with the film still strained.", "shortest_distance_across_A": "The shortest distance between an atom of the substrate and one of the film.", "interface_dipole_eV": "How far joining raises the film's levels against the substrate's, from where a common vacuum level puts them."}, "search": ["the learned potential PET-MAD, with D3's dispersion, relaxed 32 placings, and has a work of separation of 1.40 J/m² for this one", "TiO₂ ends, before relaxing and in one cell of its face, in O₂, Ti₂ at 0.8 Å, O₂ at 1.5 Å, O₂ at 2.5 Å", "CaAl₄O₇ ends, before relaxing and in one cell of its face, in CaO, Al₂O₄ at 1.4 Å, Al₂ at 2.0 Å, O₂ at 2.4 Å (the cut goes through a plane of Ca₂O₂, and leaves it partly filled, with CaO)"], "other_endings": [], "bonding": "shortest distance across 1.85 Å (Al–O, the film's atom first); contacts within 1.17 times their covalent radii and 0.7 Å of both atoms' shortest: Al–O 6.0 per nm² at 1.85–2.08 Å, O–Ti 6.0 per nm² at 1.90–2.15 Å, Ca–O 2.0 per nm² at 2.42 Å", "structure": {"cell_A": [[0.0, 5.458, 0.0], [-9.175, 0.0, 0.0], [0.0, 0.0, 50.4]], "symbols": "O O Ti Ti O O O O Ti Ti O O O O Ti Ti O O O O Ti Ti O O O O Ti Ti O O O O Ti Ti O O O O Ti Ti O O O O Ti Ti O O O O Ti Ti O O O O Ti Ti O O O O Ti Ti O O O O Ti Ti O O O O Ti Ti O O O O Ti Ti O O O O Ti Ti O O O O Ti Ti O O Ca O O O O O Al Al Al Al O O O O Al Al Al Al O O O O Ca Ca O O O O O O Al Al Al Al O O O O Al Al Al Al O O O O Ca Ca O O O O O O Al Al Al Al O O O O Al Al Al Al O O O O Ca O", "substrate_atoms": 96, "positions_from_the_learned_potential_A": [[-3.26, 4.52, 6.81], [-3.63, 1.8, 6.81], [-4.36, 0.34, 7.62], [-2.52, 3.07, 7.62], [-1.39, 1.43, 8.26], [-0.9, 4.16, 8.26], [-3.22, 2.94, 9.29], [-3.66, 0.21, 9.29], [-4.69, 4.09, 9.97], [-2.19, 1.36, 9.97], [-1.38, 5.3, 10.76], [-0.91, 2.57, 10.76], [-3.18, 1.35, 11.73], [-3.7, 4.08, 11.73], [-4.59, 2.55, 12.5], [-2.29, 5.28, 12.5], [-1.4, 3.73, 13.25], [-0.9, 1.0, 13.25], [-3.19, 5.24, 14.22], [-3.69, 2.51, 14.22], [-4.59, 0.95, 14.98], [-2.29, 3.68, 14.98], [-1.4, 2.12, 15.74], [-0.9, 4.85, 15.74], [-3.19, 3.63, 16.71], [-3.69, 0.91, 16.71], [-4.59, 4.81, 17.47], [-2.29, 2.08, 17.47], [-1.4, 0.52, 18.22], [-0.9, 3.25, 18.22], [-3.19, 2.03, 19.2], [-3.69, 4.76, 19.2], [-4.59, 3.2, 19.95], [-2.29, 0.48, 19.95], [-1.4, 4.39, 20.7], [-0.86, 1.64, 20.72], [-3.19, 0.47, 21.66], [-3.72, 3.19, 21.68], [-4.65, 1.69, 22.46], [-2.33, 4.45, 22.39], [-1.38, 2.77, 23.05], [-0.88, 0.02, 23.21], [-3.18, 4.27, 24.09], [-3.71, 1.58, 24.07], [-4.64, 5.28, 24.78], [-2.17, 2.58, 24.62], [-1.53, 1.17, 25.55], [-1.11, 3.89, 25.64], [-7.84, 4.52, 6.81], [-8.21, 1.8, 6.81], [-8.95, 0.34, 7.62], [-7.11, 3.07, 7.62], [-5.98, 1.43, 8.26], [-5.49, 4.16, 8.26], [-7.81, 2.94, 9.29], [-8.25, 0.21, 9.29], [-0.11, 4.09, 9.97], [-6.77, 1.36, 9.97], [-5.97, 5.3, 10.76], [-5.5, 2.57, 10.76], [-7.77, 1.35, 11.73], [-8.28, 4.08, 11.73], [0.0, 2.55, 12.5], [-6.88, 5.28, 12.5], [-5.98, 3.73, 13.25], [-5.49, 1.0, 13.25], [-7.78, 5.24, 14.22], [-8.28, 2.51, 14.22], [0.0, 0.95, 14.98], [-6.88, 3.68, 14.98], [-5.98, 2.12, 15.74], [-5.49, 4.85, 15.74], [-7.78, 3.63, 16.71], [-8.28, 0.91, 16.71], [0.0, 4.81, 17.47], [-6.88, 2.08, 17.47], [-5.98, 0.52, 18.22], [-5.49, 3.25, 18.22], [-7.78, 2.03, 19.2], [-8.28, 4.76, 19.2], [0.0, 3.2, 19.95], [-6.88, 0.48, 19.95], [-6.03, 4.38, 20.72], [-5.51, 1.67, 20.7], [-7.78, 0.44, 21.72], [-8.28, 3.16, 21.72], [-9.1, 1.56, 22.43], [-6.94, 4.33, 22.53], [-6.04, 2.79, 23.28], [-5.49, 0.04, 23.08], [-7.76, 4.35, 24.32], [-8.38, 1.66, 24.3], [-0.19, 5.36, 25.04], [-6.96, 2.61, 25.03], [-6.05, 1.08, 25.38], [-5.24, 3.8, 25.81], [-2.69, 3.81, 43.12], [-0.57, 4.66, 43.59], [-4.28, 2.33, 42.63], [-4.76, 4.89, 42.82], [-2.38, 0.28, 41.97], [-7.13, 3.03, 42.71], [-0.72, 0.54, 42.35], [-8.67, 3.67, 42.54], [-4.06, 0.76, 41.99], [-5.56, 3.47, 42.2], [-0.64, 2.34, 41.9], [-8.63, 5.12, 41.47], [-4.58, 0.94, 40.31], [-5.39, 3.66, 40.36], [-1.07, 2.34, 40.02], [-8.61, 5.07, 39.74], [-4.35, 2.51, 39.46], [-5.47, 5.18, 39.39], [-2.65, 2.96, 39.57], [-7.11, 0.16, 39.1], [-0.72, 0.76, 39.34], [-9.06, 3.44, 39.32], [-7.65, 2.04, 37.95], [-2.04, 4.77, 37.95], [-5.14, 2.03, 37.94], [-4.56, 4.76, 37.95], [-8.97, 0.63, 36.57], [-0.71, 3.36, 36.57], [-7.1, 3.82, 36.5], [-2.59, 1.09, 36.51], [-5.41, 4.26, 36.49], [-4.28, 1.54, 36.48], [-8.64, 4.47, 35.99], [-1.05, 1.74, 35.99], [-5.34, 0.39, 35.61], [-4.35, 3.12, 35.61], [-8.95, 4.58, 34.23], [-0.75, 1.84, 34.23], [-5.64, 0.5, 33.85], [-4.06, 3.23, 33.84], [-8.87, 0.7, 33.34], [-0.83, 3.42, 33.35], [-7.18, 1.15, 33.33], [-2.51, 3.87, 33.33], [-5.31, 4.33, 33.27], [-4.4, 1.61, 33.27], [-3.06, 0.19, 31.89], [-6.63, 2.93, 31.89], [-0.55, 0.19, 31.89], [-9.15, 2.92, 31.89], [-4.33, 4.26, 30.5], [-5.15, 1.51, 30.59], [-2.38, 2.0, 30.15], [-7.09, 4.75, 30.69], [-0.66, 2.57, 30.25], [-8.73, 5.25, 30.51], [-4.02, 2.67, 29.89], [-5.62, 5.38, 30.02], [-0.49, 4.19, 29.49], [-8.58, 1.36, 29.67], [-4.49, 2.58, 28.13], [-5.6, 5.38, 28.25], [-0.92, 4.09, 27.64], [-8.46, 1.44, 27.87], [-4.37, 4.29, 27.38], [-5.52, 1.39, 27.15], [-2.65, 4.39, 27.88], [-7.12, 2.27, 27.14], [-0.68, 2.4, 27.77], [-8.93, 5.38, 27.09], [-2.46, 1.21, 27.78], [-4.05, 0.48, 26.46]], "relaxed_positions_A": [[-3.26, 4.52, 6.81], [-3.63, 1.8, 6.81], [-4.36, 0.34, 7.62], [-2.52, 3.07, 7.62], [-1.39, 1.43, 8.26], [-0.9, 4.16, 8.26], [-3.22, 2.94, 9.29], [-3.66, 0.21, 9.29], [-4.69, 4.09, 9.97], [-2.19, 1.36, 9.97], [-1.38, 5.3, 10.76], [-0.91, 2.57, 10.76], [-3.18, 1.35, 11.73], [-3.7, 4.08, 11.73], [-4.59, 2.55, 12.5], [-2.29, 5.28, 12.5], [-1.4, 3.73, 13.25], [-0.9, 1.0, 13.25], [-3.19, 5.24, 14.22], [-3.69, 2.51, 14.22], [-4.59, 0.95, 14.98], [-2.29, 3.68, 14.98], [-1.4, 2.12, 15.74], [-0.9, 4.85, 15.74], [-3.19, 3.63, 16.71], [-3.69, 0.91, 16.71], [-4.59, 4.81, 17.47], [-2.29, 2.08, 17.47], [-1.4, 0.52, 18.22], [-0.9, 3.25, 18.22], [-3.19, 2.03, 19.2], [-3.69, 4.76, 19.2], [-4.59, 3.2, 19.95], [-2.29, 0.48, 19.95], [-1.4, 4.38, 20.69], [-0.86, 1.63, 20.72], [-3.19, 0.47, 21.65], [-3.72, 3.19, 21.67], [-4.66, 1.67, 22.47], [-2.34, 4.43, 22.39], [-1.39, 2.77, 23.05], [-0.88, 0.02, 23.2], [-3.18, 4.27, 24.09], [-3.71, 1.58, 24.07], [-4.65, 5.27, 24.79], [-2.18, 2.59, 24.63], [-1.53, 1.16, 25.53], [-1.11, 3.89, 25.62], [-7.84, 4.52, 6.81], [-8.21, 1.8, 6.81], [-8.95, 0.34, 7.62], [-7.11, 3.07, 7.62], [-5.98, 1.43, 8.26], [-5.49, 4.16, 8.26], [-7.81, 2.94, 9.29], [-8.25, 0.21, 9.29], [-0.11, 4.09, 9.97], [-6.77, 1.36, 9.97], [-5.97, 5.3, 10.76], [-5.5, 2.57, 10.76], [-7.77, 1.35, 11.73], [-8.28, 4.08, 11.73], [0.0, 2.55, 12.5], [-6.88, 5.28, 12.5], [-5.98, 3.73, 13.25], [-5.49, 1.0, 13.25], [-7.78, 5.24, 14.22], [-8.28, 2.51, 14.22], [0.0, 0.95, 14.98], [-6.88, 3.68, 14.98], [-5.98, 2.12, 15.74], [-5.49, 4.85, 15.74], [-7.78, 3.63, 16.71], [-8.28, 0.91, 16.71], [0.0, 4.81, 17.47], [-6.88, 2.08, 17.47], [-5.98, 0.52, 18.22], [-5.49, 3.25, 18.22], [-7.78, 2.03, 19.2], [-8.28, 4.76, 19.2], [0.0, 3.2, 19.95], [-6.88, 0.48, 19.95], [-6.03, 4.38, 20.72], [-5.51, 1.67, 20.7], [-7.78, 0.44, 21.72], [-8.28, 3.17, 21.71], [-9.12, 1.53, 22.44], [-6.94, 4.31, 22.51], [-6.03, 2.79, 23.28], [-5.49, 0.04, 23.07], [-7.75, 4.35, 24.32], [-8.37, 1.66, 24.3], [-0.19, 5.35, 25.07], [-6.97, 2.62, 25.03], [-6.03, 1.09, 25.37], [-5.23, 3.79, 25.82], [-2.69, 3.8, 43.14], [-0.57, 4.65, 43.62], [-4.27, 2.33, 42.66], [-4.76, 4.88, 42.85], [-2.38, 0.28, 42.0], [-7.13, 3.03, 42.73], [-0.72, 0.53, 42.38], [-8.67, 3.67, 42.57], [-4.06, 0.75, 42.02], [-5.56, 3.46, 42.23], [-0.64, 2.33, 41.93], [-8.63, 5.12, 41.5], [-4.58, 0.93, 40.33], [-5.39, 3.66, 40.38], [-1.07, 2.33, 40.05], [-8.61, 5.06, 39.76], [-4.35, 2.5, 39.48], [-5.47, 5.18, 39.42], [-2.65, 2.95, 39.59], [-7.11, 0.15, 39.12], [-0.72, 0.75, 39.36], [-9.06, 3.43, 39.35], [-7.65, 2.03, 37.97], [-2.04, 4.77, 37.97], [-5.13, 2.03, 37.97], [-4.56, 4.76, 37.98], [-8.97, 0.63, 36.6], [-0.71, 3.35, 36.6], [-7.09, 3.81, 36.53], [-2.59, 1.08, 36.53], [-5.41, 4.26, 36.52], [-4.28, 1.54, 36.51], [-8.64, 4.46, 36.02], [-1.05, 1.73, 36.02], [-5.34, 0.38, 35.64], [-4.35, 3.12, 35.63], [-8.94, 4.57, 34.25], [-0.75, 1.84, 34.26], [-5.64, 0.49, 33.87], [-4.05, 3.22, 33.87], [-8.87, 0.7, 33.37], [-0.82, 3.42, 33.38], [-7.18, 1.14, 33.35], [-2.51, 3.87, 33.36], [-5.31, 4.33, 33.3], [-4.39, 1.6, 33.29], [-3.06, 0.19, 31.91], [-6.63, 2.92, 31.92], [-0.55, 0.19, 31.91], [-9.14, 2.91, 31.92], [-4.33, 4.25, 30.51], [-5.16, 1.5, 30.6], [-2.38, 1.98, 30.16], [-7.09, 4.74, 30.69], [-0.67, 2.54, 30.31], [-8.74, 5.23, 30.53], [-4.02, 2.65, 29.9], [-5.62, 5.37, 30.03], [-0.5, 4.15, 29.52], [-8.62, 1.34, 29.67], [-4.49, 2.58, 28.13], [-5.59, 5.38, 28.26], [-0.91, 4.09, 27.68], [-8.46, 1.44, 27.89], [-4.37, 4.29, 27.39], [-5.51, 1.39, 27.15], [-2.64, 4.4, 27.87], [-7.11, 2.26, 27.14], [-0.67, 2.4, 27.72], [-8.93, 5.37, 27.11], [-2.45, 1.22, 27.77], [-4.04, 0.48, 26.46]], "largest_force_eV_per_A": 0.018}, "notes_on_the_results": {"warnings": ["In the slab of CaAl₄O₇, the elements' potentials have shifted from the bulk's by amounts that differ by 0.40 eV, and their mean places its edges.", "CaAl₄O₇'s bare levels, and so the dipole, are those of its partly filled plane, and may be far from a real surface's. So may the line-up, where the crystals hardly bond.", "The joined cell has rearranged, moving an atom of Ca in CaAl₄O₇ by 2.0 Å, and another search could end elsewhere."]}, "run_times": ["structure search with the learned potential PET-MAD and D3 (168 atoms): 397 s on 16 vCPUs (AMD EPYC).", "r²SCAN+rVV10 potentials and edges of a bulk crystal in our DFT code, 2 runs (6 to 24 atoms): 4 to 5 s each on 16 vCPUs (AMD EPYC).", "HSE06 band edges of a bulk crystal in our DFT code, 2 runs (6 to 24 atoms): 6 to 12 s each on 16 vCPUs (AMD EPYC).", "r²SCAN+rVV10 relaxation of a slab in our DFT code, 3 runs (72 to 168 atoms): 35 to 340 s each on 16 vCPUs (AMD EPYC).", "r²SCAN+rVV10 single point of a slab in our DFT code, 3 runs (72 to 168 atoms): 15 to 118 s each on 16 vCPUs (AMD EPYC)."]}